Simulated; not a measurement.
{"formula": "LiCmMo2O8", "space_group": "I-4", "property": "magnetic ground state among collinear orders", "method": {"name": "r²SCAN", "program": "dft", "known_error": "On compounds of Ce, Yb and the actinides in our tests, it told rightly whether a magnet has a net moment or is an antiferromagnet in 29 of 41, and gave moments to 30 of 43 that have no magnetic order."}, "notes": ["The moments are spins alone, and a site's is that within a sphere whose radius is about 0.4 of its atom's shortest bond.", "The values with spin–orbit coupling rest on a further run, with no atom moved and the spins started along c. All the others leave it out.", "Nearly all the compounds of Cm from which the hull is built are copies of like elements' compounds, so a missing competing phase is likelier than usual.", "In a wide-gap oxide of Ti, V, Nb, Ta, Mo or W, the gap in r²SCAN is typically 0 to 15% below the measured edge of absorption, by our tests.", "With spin–orbit coupling a gap in r²SCAN is usually too narrow, so it needn't be nearer the real one than the gap without."], "caution": "Some of these results are doubtful; see the notes after them.", "values": {"magnetic_order": "antiferromagnetic", "kind_of_order_is_decided_in_this_method": true, "net_moment_μB_per_formula_unit": 0.0, "site_moments_μB": {"Cm": [6.48, -6.48]}, "with_spin_orbit": {"sizes_of_spin_moments_μB": {"Cm": 6.3}}, "without_it_on_the_same_k_points": {"sizes_of_spin_moments_μB": {"Cm": 6.48}}, "list_of_orders": [{"order": "the ground state's order (spins opposed in all of the Cm–Cm pairs at 5.22 Å and half at 6.73 Å)", "energy_meV_per_magnetic_atom": -1.1}, {"order": "spins opposed in half of the Cm–Cm pairs at 5.22 Å and half at 6.73 Å", "energy_meV_per_magnetic_atom": -0.7}, {"order": "spins opposed in none of the Cm–Cm pairs at 5.22 Å and all at 6.73 Å", "energy_meV_per_magnetic_atom": -0.2}, {"order": "parallel spins", "energy_meV_per_magnetic_atom": 0}]}, "structure": {"cell": {"a": 5.219, "c": 11.263}, "sites": [["Li", "2a", 0, 0, 0], ["Cm", "2c", 0, 0.5, 0.25], ["Mo", "2b", 0, 0, 0.5], ["Mo", "2d", 0, 0.5, 0.75], ["O", "8g", 0.152, 0.2554, 0.8346], ["O", "8g", 0.1518, 0.7602, 0.4129]], "relaxed_in": "r²SCAN", "starting_structure": "a guess, made by putting other elements into another crystal's structure, with its cell estimated from like compounds, by learned potentials and a fit to DFT's volumes"}, "ground_state": {"method": "r²SCAN", "program": "dft", "energy_above_hull_meV_per_atom": 8}, "notes_on_the_results": {"notes": ["By their coarse meshes of k-points, the list's energies can be several meV off.", "Spins are opposed in all of the Cm–Cm pairs at 5.22 Å and in half at 6.73 Å. The spins form alternating (110) layers, 3.7 Å apart.", "This is the lowest state found from four collinear starts. The list's distances and energies, per Cm, are from rougher runs with fewer k-points, on the structure relaxed from parallel spins. With the full k-points, and relaxed only where that promised a gain, this state lies 1.1 meV per Cm below parallel spins. Relaxing this order promised next to no gain, so its structure is the one to which the parallel start relaxed."]}}